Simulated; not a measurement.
{"formula": "FrK2PtO2", "space_group": "Pnnm", "property": "effective masses", "method": {"name": "r²SCAN without spin–orbit coupling or phonons, as the bare bands' conductivity masses, averaged over each edge's carriers at 300 K", "program": "The DFT code and BoltzTraP2 26.3.1"}, "notes": ["A carrier's mass is the harmonic mean over directions.", "The distance to the next band is the least at one k-point, among the states within 0.1 eV of the edge.", "A density-of-states mass is that of one band with both spins which would hold as many carriers.", "Spin–orbit coupling on its heavy atoms can change the masses markedly.", "The moments are held in their order, which a real crystal may have lost at 300 K. Another order, even of nearly the same energy, can halve or double a heavy mass.", "Coordinates of k are in the reciprocal axes of the conventional cell.", "The remaining notes are on the crystal's structure and ground state.", "Nearly all the compounds of Fr from which the hull is built are copies of like elements' compounds, so a missing competing phase is likelier than usual.", "The magnetic orders were compared without spin–orbit coupling, which is strong on Pt, and can change which is lowest.", "r²SCAN can choose the wrong magnetic order, or give one to a crystal that really has none."], "caution": "Some of these results are doubtful; see the notes after them.", "values": {"electron_mass_mₑ": 6.7, "electron_masses_by_direction_mₑ": {"along b": 4.1, "along c": 9.3, "along a": 11}, "electron_density_of_states_mass_mₑ": 3.8, "effective_density_of_conduction_states_at_300_K_per_cm3": 1.8e+20, "conduction_bottom_at": "Γ", "distance_to_the_next_conduction_band_of_its_spin_eV": 0.0, "distance_to_the_conduction_bottom_of_the_other_spin_eV": 1.18, "hole_mass_mₑ": 13, "hole_masses_by_direction_mₑ": {"along a": 9.9, "along b": 14, "along c": 16}, "hole_density_of_states_mass_mₑ": 12, "effective_density_of_valence_states_at_300_K_per_cm3": 1.1e+21, "valence_top_at": "near k = (0.3, 0, 0)", "distance_to_the_next_valence_band_of_its_spin_eV": 0.0, "distance_to_the_valence_top_of_the_other_spin_eV": 0.26}, "structure": {"cell": {"a": 6.087, "b": 10.478, "c": 4.719}, "sites": [["Fr", "2a", 0, 0, 0], ["K", "4g", 0.4469, 0.2191, 0], ["Pt", "2c", 0, 0.5, 0], ["O", "4g", 0.2096, 0.6394, 0]], "relaxed_in": "r²SCAN", "starting_structure": "a guess, made by putting other elements into another crystal's structure, with its cell estimated from like compounds, by learned potentials and a fit to DFT's volumes"}, "ground_state": {"method": "r²SCAN", "program": "dft", "energy_above_hull_meV_per_atom": 0, "magnetic_order": "ferromagnetic", "kind_of_order_is_decided_in_this_method": false}, "notes_on_the_results": {"notes": ["HSE06 puts the valence top near k = (0, 0, 0.29), so the holes' masses may differ from these.", "The gap of these bands, 0.31 eV, is well under HSE06's, 1.62, but HSE06 can overstate the gaps of such compounds, so either may be the nearer.", "The real crystal may be a metal, without these band edges.", "The remaining notes are on the crystal's structure and ground state.", "The magnetic order is undecided, since the lowest states are too close to rank with confidence.", "The gap depends on the order: in r²SCAN and on the same k-points, another state, with opposed spins and no net moment, has a gap that is 0.05 eV wider.", "Without a U, the gap in r²SCAN of a compound with moments on an open d shell can be several times too narrow."], "on_the_method": {"known_error": "We have no test on magnets or on bands as narrow as its electrons' and holes', whose masses depend strongly on the functional, and whose real carriers often hop as small polarons."}}, "run_times": {"this_property": ["r²SCAN single point with band energies, 5 runs (12 atoms, 126 k-points, spin-polarised): from 21 s (bands at 57 k-points) to 36 s (bands at 320 k-points) on 16 vCPUs, summing to 2.5 min.", "r²SCAN single point with band energies (12 atoms, 126 k-points, bands at 1 k-point, spin-polarised): 63 s on 4 vCPUs (Intel Xeon).", "BoltzTraP2, band interpolation and Boltzmann transport (12 atoms, 6 bands, 279 irreducible k-points): 5 s on 4 vCPUs (Intel Xeon).", "Together these used 44 vCPU-minutes."]}}